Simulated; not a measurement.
{"series": "Adsorption of HF on rutile SnO₂(110)", "what_changes": "how the surface is ended", "about": "These values are gathered from the members' own records, and the series may have further members that aren't given here. A pair of members is compared in the methods that have both. The methods disagree on it if two put it in opposite orders, each by more than any stated margin, and it's otherwise too close to tell if one is within that margin. Signs are counted likewise. A percentage is null where the mean size is within the margin. Agreement between methods doesn't show that they're right.", "quantities": [{"quantity": "adsorption energy, in eV", "methods_and_checks": ["Plane-wave PAW DFT, with one adsorbate in a periodic slab's cell. A learned potential proposed the poses, r²SCAN+rVV10 relaxed the best, and the other functionals took its lowest structure, which they relaxed again on metals and left as it was elsewhere, so another form may be lower in them. Each value is for the lowest structure found in which the adsorbate stays whole, counted from the clean slab and the free adsorbate, and is negative for binding. A member that reacted in every start, or in effect in its lowest structure, is missing. Reactions weren't searched for and no barrier was calculated, so a member with no remark on a lower product may be only metastable too. Members can also differ in their cell, as each one's coverage shows, and unlike surfaces in their slab's thickness and in how fully they're ended."], "members": [{"member": "fluorinated rutile SnO₂(110), with 4.7 terminal F and 4.7 bridging F per nm²", "note": "0.8 per nm²; hydrogen-bonded; its class is unchecked against measurements", "r²SCAN+rVV10": -0.48, "rev-vdW-DF2": -0.34, "RPBE-D3": -0.25, "HSE06-D3": -0.37, "ωB97M-V": -0.43}, {"member": "hydroxylated rutile SnO₂(110), with 4.7 terminal OH and 4.7 bridging OH per nm²", "note": "0.8 per nm²; H bonded to the surface's O at 1.25 Å, hydrogen-bonded, with 1 F–H bond much stretched; its class is unchecked against measurements; its own record has a doubt", "r²SCAN+rVV10": -0.75, "rev-vdW-DF2": -0.63, "RPBE-D3": -0.5, "HSE06-D3": -0.7, "ωB97M-V": -0.65}], "agreement": {"margin": 0.05, "all methods": {"on_each_member's_sign": {"agree": 2, "disagree": 0}, "on_each_pair's_order": {"agree": 1, "disagree": 0}}, "rev-vdW-DF2 against r²SCAN+rVV10": {"on_each_member's_sign": {"agree": 2, "disagree": 0}, "on_each_pair's_order": {"agree": 1, "disagree": 0}, "mean_difference": 0.13, "mean_absolute_difference_as_percent_of_the_mean_size": 21.1, "mean_absolute_difference_in_changes_between_members_as_percent_of_their_mean_size": 7.4}, "RPBE-D3 against r²SCAN+rVV10": {"on_each_member's_sign": {"agree": 2, "disagree": 0}, "on_each_pair's_order": {"agree": 1, "disagree": 0}, "mean_difference": 0.24, "mean_absolute_difference_as_percent_of_the_mean_size": 39.0, "mean_absolute_difference_in_changes_between_members_as_percent_of_their_mean_size": 7.4}, "HSE06-D3 against r²SCAN+rVV10": {"on_each_member's_sign": {"agree": 2, "disagree": 0}, "on_each_pair's_order": {"agree": 1, "disagree": 0}, "mean_difference": 0.08, "mean_absolute_difference_as_percent_of_the_mean_size": 13.0, "mean_absolute_difference_in_changes_between_members_as_percent_of_their_mean_size": 22.2}, "ωB97M-V against r²SCAN+rVV10": {"on_each_member's_sign": {"agree": 2, "disagree": 0}, "on_each_pair's_order": {"agree": 1, "disagree": 0}, "mean_difference": 0.075, "mean_absolute_difference_as_percent_of_the_mean_size": 12.2, "mean_absolute_difference_in_changes_between_members_as_percent_of_their_mean_size": 18.5}}}]}